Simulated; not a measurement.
{"title": "Diffusion of He through Ni, as an interstitial", "series": ["He in elemental metals, between the sites", "Light impurities in Ni, between the sites"], "method": "Plane-wave PAW DFT in VASP 6.6.1, in a neutral periodic cell of the ideal crystal, of fixed size, with no spin–orbit coupling. The crystal is treated as wholly ferromagnetic, even above its Curie point, and RPBE leads since r²SCAN overstates such metals' magnetism. No other magnetic order was tried. The learned potentials PET-MAD-S 1.6 and PET-OMAD-S 1.0 proposed structures and shaped the optimiser's steps, and give none of the values. RPBE relaxed them with quicker settings: a coarse 2×2×2 k-mesh, a smearing of 0.2 eV, a cutoff of 400 eV, and softer PAW datasets, some with fewer semicore shells. Those also gave the guest's force constants, by central differences with the host held still. Its final energies are single points at 500 eV, with the recommended or harder datasets, on a 6×6×6 mesh in the coarse mesh's density (Harris's energy), extrapolated from a smearing of 0.1 eV to none. For those each structure was given any symmetry that it had within 0.1 Å, and stretched to those datasets' lattice, which was relaxed at 800 eV. r²SCAN and PBEsol gave single points at those structures on the coarse mesh, stretched to each one's own lattice, and take RPBE's correction for the mesh and its force constants. Each relaxed its own gases and elements.", "search": "Between them the potentials found 7 forms and tried 49 paths. RPBE's runs on those that could matter numbered 8 for single points, 3 for relaxations and 3 for searches for saddles. Each new saddle that converged was followed down to its ends. Twenty random cases were searched again, harder and from another seed but with the same potentials. They gave no path that was over 0.02 eV (1%) lower. The guest may push out a host atom that stays near, but the crystal has no other defect. In a real film, grain boundaries are often much faster than the lattice.", "definitions": "A migration barrier is the highest saddle of the lowest path found on which the guest can travel without end in those directions, over its lowest form. Directions are on the conventional cell's three axes. The diffusivity is a lone interstitial's, from harmonic transition-state theory for each hop found, summed over the crystal's network of them. It counts only the guest's own vibrations, and leaves out the host's, tunnelling, recrossing, expansion, melting and changes of phase. The theory fails where a barrier is under a few kT, and an error of 0.1 eV is 0.75 decades at 400 °C. The activation energy and D₀ are those of the tangent to ln D against 1/kT. The permeability is the interstitials' steady flux times a film's thickness, with 1 bar of each named gas on one side and no guest on the other. It assumes a dilute solution, surfaces in equilibrium with the gases, and that no compound of the guest forms, so under a reactive gas it's only a coefficient, to be scaled down to the guest's real activity. A relaxation volume is the defect's swelling of the crystal at a fixed shape: the rise in the cell's pressure times its volume, over the bulk modulus for an even scaling of the perfect crystal. A free crystal's can differ much where the crystal is anisotropic or its atoms shift under pressure, and a small one even in sign. The strain energy is roughly what the even swelling would release, and hasn't been taken off.", "known_errors": "We found no sound measurement for this sort of guest and host, so these values are unchecked. In tests, a still finer mesh moved barriers by up to 0.04 eV (3%) in eight cases, harder datasets at 600 eV by up to 0.01 eV (1%) in six, and a self-consistent density by as much in five. The fine mesh's own correction can be 0.2 eV (about 10%), so the path that the coarse one chose may not be quite the lowest. The cell's size wasn't tested. Relaxation volumes come from the coarse mesh, and were up to 12% off for five interstitials, and probably about 20% for copper's vacancy, though one doubtful test gave 50%. A hop that seemed to lie well under the highest had only one single point, which can miss its top.", "doubts": ["Some of these results are doubtful; see the notes after them."], "host": {"name": "Ni", "structure": "face-centred cubic", "space_group": "Fm-3m (225)", "RPBE lattice constants, Å": [3.554, 3.554, 3.554], "RPBE bulk modulus, under a uniform stretch with no relaxation, GPa": 175, "supercell": "108 sites, about 10 Å or more from their images", "moment, μB per atom": {"RPBE": 0.66, "r²SCAN": 0.73, "PBEsol": 0.61}}, "traps": "In RPBE, a vacancy binds this guest by 2.72 eV. With vacancies in equilibrium, RPBE has only about 10^-10 of the guests as interstitials at 400 °C. So a measured diffusivity would be that much lower, unless the guest moves faster with vacancies, which wasn't calculated. Such traps lower the effective diffusivity, but not the steady permeation by interstitials.", "values": {"migration barrier in all three dimensions, eV": {"static": {"RPBE": 0.12, "r²SCAN": 0.19, "PBEsol": 0.12}, "with zero-point energies": {"RPBE": 0.1, "r²SCAN": 0.17, "PBEsol": 0.11}}, "agreement": "RPBE, r²SCAN and PBEsol put the lowest static barrier from 0.12 to 0.19 eV, a spread of 58% of RPBE's value.", "diffusivity": {"log₁₀ D, with D in m²/s": {"100 °C": {"RPBE": -7.9, "r²SCAN": -8.8, "PBEsol": -7.9}, "400 °C": {"RPBE": -7.2, "r²SCAN": -7.7, "PBEsol": -7.2}, "800 °C": {"RPBE": -6.8, "r²SCAN": -7.1, "PBEsol": -6.8}}, "activation energy at 400 °C, eV": {"RPBE": 0.12, "r²SCAN": 0.19, "PBEsol": 0.12}, "log₁₀ D₀ at 400 °C, with D₀ in m²/s": {"RPBE": -6.3, "r²SCAN": -6.3, "PBEsol": -6.3}}, "log₁₀ of the permeability, in atoms m⁻¹ s⁻¹": {"under He": {"100 °C": {"RPBE": -47.9, "r²SCAN": -50.2, "PBEsol": -47.2}, "400 °C": {"RPBE": -19.0, "r²SCAN": -20.2, "PBEsol": -18.5}, "800 °C": {"RPBE": -5.5, "r²SCAN": -6.3, "PBEsol": -5.3}}}}, "the lowest form, in RPBE": {"form": "The guest lies 1.54 Å from the nearest site, which is one of Ni.", "guest's nearest atoms' distances, Å": {"Ni": [1.79, 1.79, 1.79, 1.79]}, "guest's Bader charge, e": -0.12, "guest's Bader volume, Å³": 3.6, "guest's moment, μB": 0.01, "change in the cell's moment, μB": -0.5, "quanta of the guest's vibrations, meV": [49, 49, 49], "relaxation volume, Å³": 9.1, "strain energy of the fixed cell, eV": 0.04, "atoms around the guest (x y z from it, Å)": "Ni 1.03 1.03 1.03; Ni -1.03 -1.03 1.03; Ni 1.03 -1.03 -1.03; Ni -1.03 1.03 -1.03; Ni 0.89 0.89 -2.67; Ni -0.89 -0.89 -2.67; Ni 0.89 -0.89 2.67; Ni -0.89 0.89 2.67; Ni -2.67 0.89 0.89; Ni 2.67 -0.89 0.89; Ni 0.89 -2.67 0.89; Ni -0.89 2.67 0.89; Ni -2.67 -0.89 -0.89; Ni 2.67 0.89 -0.89; Ni 0.89 2.67 -0.89; Ni -0.89 -2.67 -0.89"}, "the highest saddle for travel in all three dimensions, in RPBE": {"on a hop in which": "the guest moves 1.78 Å", "form": "The guest lies 1.44 Å from the nearest site, which is one of Ni.", "guest's nearest atoms' distances, Å": {"Ni": [1.7, 1.7, 2.02, 2.02]}, "guest's Bader charge, e": -0.12, "guest's Bader volume, Å³": 3.5, "guest's moment, μB": 0.01, "change in the cell's moment, μB": -0.4, "quanta of the guest's vibrations across the path, meV": [51, 66], "relaxation volume, Å³": 8.8, "strain energy of the fixed cell, eV": 0.03, "atoms around the guest (x y z from it, Å)": "Ni 0.00 0.49 -1.63; Ni 0.00 -1.63 0.49; Ni 1.92 0.43 0.43; Ni -1.92 0.43 0.43; Ni 0.00 0.41 2.25; Ni 0.00 2.25 0.41; Ni 1.79 -1.39 -1.39; Ni -1.79 -1.39 -1.39; Ni 1.79 2.18 -1.39; Ni -1.79 2.18 -1.39; Ni 1.79 -1.39 2.18; Ni -1.79 -1.39 2.18; Ni 0.00 -3.18 -1.41; Ni 0.00 -1.41 -3.18"}, "path": {"about": "These hops can be repeated without end, with any steps between forms that differ by under 0.35 Å, which are taken to have no barrier and aren't listed. Energies here are RPBE's with the quicker settings, which can be 0.1 eV or more off, over form A, which is the lowest. A form with no energy wasn't fully relaxed in DFT, and its shape may be a learned potential's.", "forms": {"A": {"energy, eV": 0.0, "form": "The guest lies 1.54 Å from the nearest site, which is one of Ni.", "guest's nearest atoms' distances, Å": {"Ni": [1.79, 1.79, 1.79, 1.79]}}}, "hops": [{"from": "A", "to": "A", "in which": "the guest moves 1.78 Å", "top, eV": 0.16}]}, "notes_on_the_results": {"doubts": ["With zero-point energies the barrier is under 2 kT at 400 °C, so the diffusivities are only rough."]}, "run_times": ["a perfect crystal, relaxed in r²SCAN in VASP, 2 runs (1 atoms): 64 to 125 s each on 32 vCPUs (AMD EPYC).", "a perfect crystal, relaxed in PBEsol in VASP, 2 runs (1 atoms): 43 to 77 s each on 32 vCPUs (AMD EPYC, Intel Xeon).", "a perfect crystal, relaxed in RPBE in VASP, 3 runs (1 atoms): 54 to 93 s each on 32 vCPUs (AMD EPYC).", "a reference gas, relaxed in r²SCAN in VASP, with its vibrations (1 atoms): 48 s on 16 vCPUs (AMD EPYC).", "a reference gas, relaxed in PBEsol in VASP, with its vibrations (1 atoms): 33 s on 16 vCPUs (AMD EPYC).", "a reference gas, relaxed in RPBE in VASP, with its vibrations (1 atoms): 43 s on 16 vCPUs (AMD EPYC).", "single points in RPBE in VASP, with Bader charges by critic2, and RPBE's levels on the fine mesh, 3 runs (108 to 109 atoms): 2,336 to 6,232 s each on 32 vCPUs (AMD EPYC, Intel Xeon).", "a r²SCAN single point in VASP, on the coarse mesh, 3 runs (108 to 109 atoms): 3,184 to 5,907 s each on 16 vCPUs (AMD EPYC).", "a PBEsol single point in VASP, on the coarse mesh, 3 runs (108 to 109 atoms): 1,775 to 2,088 s each on 16 vCPUs (AMD EPYC).", "a search for forms and paths with the learned potential PET-MAD-S 1.6, which only proposes structures (109 atoms): 3,199 s on 8 vCPUs (AMD EPYC).", "a search for forms and paths with the learned potential PET-OMAD-S 1.0, which only proposes structures (109 atoms): 752 s on 8 vCPUs (AMD EPYC).", "the choice of the next runs, with any further paths from the learned potential PET-MAD-S 1.6, 4 runs: 2 to 3 s each on 4 vCPUs (AMD EPYC, Intel Xeon).", "a RPBE single point in VASP, to screen a proposed structure, 8 runs (109 atoms): 1,053 to 3,366 s each on 16 vCPUs (AMD EPYC, Intel Xeon).", "a RPBE relaxation in VASP, with the guest's force constants, 3 runs (109 atoms): 3,406 to 9,640 s each on 32 vCPUs (AMD EPYC, Intel Xeon).", "a RPBE search for a saddle in VASP, with the guest's force constants and a descent to its ends, 3 runs (109 atoms): 3,036 to 4,636 s each on 32 vCPUs (AMD EPYC, Intel Xeon)."]}